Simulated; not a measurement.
{"series": "On surfaces of Al₂O₃ that end in a halide, a metal atom takes 2 PMe₃", "what_changes": "the face or the site", "about": "These values are gathered from the members' own records, and the series may have further members that aren't given here. A pair of members is compared in the methods that have both. The methods disagree on it if two put it in opposite orders, each by more than any stated margin, and it's otherwise too close to tell if one is within that margin. Signs are counted likewise. A percentage is null where the mean size is within the margin. Agreement between methods doesn't show that they're right.", "quantities": [{"quantity": "the energy to take up the last ligand, in eV", "methods_and_checks": ["A model of a step in thermal atomic layer etching. Materials and reagents are varied systematically, so this pair needn't be a known or workable etch. Each value is the energy of its equation's right side less the left, so a large positive one is a very unfavourable step. What isn't in square brackets is a gas. Each gas is the one written molecule, though some would condense or form dimers, as those of Al and Ga do strongly. Plane-wave PAW DFT, with no zero-point terms. Learned potentials proposed the structures, r²SCAN+rVV10 converged them, and any other method is a single point on those. RPBE has no dispersion term, so can put a state that dispersion binds, as it does a large adsorbed molecule, far too high. This sort of step hasn't been checked against measurements on surfaces. With two or more ligands on the atom, one search alone can miss a far lower form. "], "members": [{"member": "amorphous Al₂O₃ with 7.2 F per nm²", "note": "[Al with 1 PMe₃] + PMe₃ → [Al with 2 PMe₃]. With 1 PMe₃, 1 of the surface's own F has gone to a new site, and that state's energy includes this, on which the methods can differ much. With 2 PMe₃, 1 of the surface's own F has gone to a new site, and that state's energy includes this, on which the methods can differ much. PMe₃ is trimethylphosphine. By a learned potential, the surface with 2 PMe₃ on its Al atom is metastable by about 0.6 eV. The whole face can rebuild to a lower form. Its own record lists a doubt.", "r²SCAN+rVV10": -0.23, "HSE06-D3(BJ)": -0.24, "rev-vdW-DF2": -0.19, "RPBE": 0.74, "ωB97M-V": -0.26}, {"member": "fluorinated α-Al₂O₃(0001), with 10.2 F per nm²", "note": "[Al with 1 PMe₃] + PMe₃ → [Al with 2 PMe₃]. It starts from a rebuilt surface, 0.97 eV below the prepared one in r²SCAN+rVV10, in which the Al atom has moved 5.5 Å and has 3 F and 3 O as neighbours. With 1 PMe₃, 1 of the surface's own F has gone to a new site, and that state's energy includes this, on which the methods can differ much. PMe₃ is trimethylphosphine. By a learned potential, the surface with 2 PMe₃ on its Al atom is metastable by about 1.2 eV. Its own record lists a doubt.", "r²SCAN+rVV10": -0.14, "HSE06-D3(BJ)": -0.27, "rev-vdW-DF2": -0.05, "RPBE": 0.75, "ωB97M-V": -0.1}, {"member": "fluorinated α-Al₂O₃(0001), with 15.3 F per nm²", "note": "One of its states wasn't found as a sound minimum, though it may have one."}], "agreement": {"margin": 0.03, "all methods but RPBE": {"on_each_member's_sign": {"agree": 2, "disagree": 0}, "on_each_pair's_order": {"agree": 0, "disagree": 0, "too_close_to_tell": 1}}, "all methods": {"on_each_member's_sign": {"agree": 0, "disagree": 2}, "on_each_pair's_order": {"agree": 0, "disagree": 0, "too_close_to_tell": 1}}, "HSE06-D3(BJ) against r²SCAN+rVV10": {"on_each_member's_sign": {"agree": 2, "disagree": 0}, "on_each_pair's_order": {"agree": 0, "disagree": 0, "too_close_to_tell": 1}, "mean_difference": -0.07, "mean_absolute_difference_as_percent_of_the_mean_size": 37.8, "mean_absolute_difference_in_changes_between_members_as_percent_of_their_mean_size": 133.3}, "rev-vdW-DF2 against r²SCAN+rVV10": {"on_each_member's_sign": {"agree": 2, "disagree": 0}, "on_each_pair's_order": {"agree": 1, "disagree": 0}, "mean_difference": 0.065, "mean_absolute_difference_as_percent_of_the_mean_size": 35.1, "mean_absolute_difference_in_changes_between_members_as_percent_of_their_mean_size": 55.6}, "ωB97M-V against r²SCAN+rVV10": {"on_each_member's_sign": {"agree": 2, "disagree": 0}, "on_each_pair's_order": {"agree": 1, "disagree": 0}, "mean_difference": 0.005, "mean_absolute_difference_as_percent_of_the_mean_size": 18.9, "mean_absolute_difference_in_changes_between_members_as_percent_of_their_mean_size": 77.8}, "RPBE against r²SCAN+rVV10": {"on_each_member's_sign": {"agree": 0, "disagree": 2}, "on_each_pair's_order": {"agree": 0, "disagree": 0, "too_close_to_tell": 1}, "mean_difference": 0.93, "mean_absolute_difference_as_percent_of_the_mean_size": 502.7, "mean_absolute_difference_in_changes_between_members_as_percent_of_their_mean_size": 88.9}}}, {"quantity": "the energy for the atom to leave with its ligands, in eV", "methods_and_checks": ["A model of a step in thermal atomic layer etching. Materials and reagents are varied systematically, so this pair needn't be a known or workable etch. Each value is the energy of its equation's right side less the left, so a large positive one is a very unfavourable step. What isn't in square brackets is a gas. Each gas is the one written molecule, though some would condense or form dimers, as those of Al and Ga do strongly. Plane-wave PAW DFT, with no zero-point terms. Learned potentials proposed the structures, r²SCAN+rVV10 converged them, and any other method is a single point on those. RPBE has no dispersion term, so can put a state that dispersion binds, as it does a large adsorbed molecule, far too high. This sort of step hasn't been checked against measurements on surfaces. With two or more ligands on the atom, one search alone can miss a far lower form. "], "members": [{"member": "amorphous Al₂O₃ with 7.2 F per nm²", "note": "[Al with 2 PMe₃] → [vacancy] + AlF₃(PMe₃)₂. With 2 PMe₃, 1 of the surface's own F has gone to a new site, and that state's energy includes this, on which the methods can differ much. By a learned potential, the surface with 2 PMe₃ on its Al atom is metastable by about 0.6 eV. The whole face can rebuild to a lower form. Its own record lists a doubt.", "r²SCAN+rVV10": 2.89, "HSE06-D3(BJ)": 2.95, "rev-vdW-DF2": 2.4, "RPBE": 0.17, "ωB97M-V": 2.89}, {"member": "fluorinated α-Al₂O₃(0001), with 10.2 F per nm²", "note": "[Al with 2 PMe₃] → [vacancy] + AlF₃(PMe₃)₂. It starts from a rebuilt surface, 0.97 eV below the prepared one in r²SCAN+rVV10, in which the Al atom has moved 5.5 Å and has 3 F and 3 O as neighbours. By a learned potential, the surface with 2 PMe₃ on its Al atom is metastable by about 1.2 eV. Its own record lists a doubt.", "r²SCAN+rVV10": 4.19, "HSE06-D3(BJ)": 4.29, "rev-vdW-DF2": 3.62, "RPBE": 1.48, "ωB97M-V": 4.12}, {"member": "fluorinated α-Al₂O₃(0001), with 15.3 F per nm²", "note": "One of its states wasn't found as a sound minimum, though it may have one."}], "agreement": {"margin": 0.03, "all methods but RPBE": {"on_each_member's_sign": {"agree": 2, "disagree": 0}, "on_each_pair's_order": {"agree": 1, "disagree": 0}}, "all methods": {"on_each_member's_sign": {"agree": 2, "disagree": 0}, "on_each_pair's_order": {"agree": 1, "disagree": 0}}, "HSE06-D3(BJ) against r²SCAN+rVV10": {"on_each_member's_sign": {"agree": 2, "disagree": 0}, "on_each_pair's_order": {"agree": 1, "disagree": 0}, "mean_difference": 0.08, "mean_absolute_difference_as_percent_of_the_mean_size": 2.3, "mean_absolute_difference_in_changes_between_members_as_percent_of_their_mean_size": 3.1}, "rev-vdW-DF2 against r²SCAN+rVV10": {"on_each_member's_sign": {"agree": 2, "disagree": 0}, "on_each_pair's_order": {"agree": 1, "disagree": 0}, "mean_difference": -0.53, "mean_absolute_difference_as_percent_of_the_mean_size": 15.0, "mean_absolute_difference_in_changes_between_members_as_percent_of_their_mean_size": 6.2}, "ωB97M-V against r²SCAN+rVV10": {"on_each_member's_sign": {"agree": 2, "disagree": 0}, "on_each_pair's_order": {"agree": 1, "disagree": 0}, "mean_difference": -0.035, "mean_absolute_difference_as_percent_of_the_mean_size": 1.0, "mean_absolute_difference_in_changes_between_members_as_percent_of_their_mean_size": 5.4}, "RPBE against r²SCAN+rVV10": {"on_each_member's_sign": {"agree": 2, "disagree": 0}, "on_each_pair's_order": {"agree": 1, "disagree": 0}, "mean_difference": -2.72, "mean_absolute_difference_as_percent_of_the_mean_size": 76.7, "mean_absolute_difference_in_changes_between_members_as_percent_of_their_mean_size": 0.8}}}, {"quantity": "the energy of the whole removal from this site, in eV", "methods_and_checks": ["A model of a step in thermal atomic layer etching. Materials and reagents are varied systematically, so this pair needn't be a known or workable etch. Each value is the energy of its equation's right side less the left, so a large positive one is a very unfavourable step. What isn't in square brackets is a gas. Each gas is the one written molecule, though some would condense or form dimers, as those of Al and Ga do strongly. Plane-wave PAW DFT, with no zero-point terms. Learned potentials proposed the structures, r²SCAN+rVV10 converged them, and any other method is a single point on those. RPBE has no dispersion term, so can put a state that dispersion binds, as it does a large adsorbed molecule, far too high. This sort of step hasn't been checked against measurements on surfaces. With two or more ligands on the atom, one search alone can miss a far lower form. "], "members": [{"member": "amorphous Al₂O₃ with 7.2 F per nm²", "note": "[surface] + 2 PMe₃ → [vacancy] + AlF₃(PMe₃)₂. The whole face can rebuild to a lower form. Its own record lists a doubt.", "r²SCAN+rVV10": 0.99, "HSE06-D3(BJ)": 0.91, "rev-vdW-DF2": 0.7, "RPBE": 0.15, "ωB97M-V": 1.04}, {"member": "fluorinated α-Al₂O₃(0001), with 10.2 F per nm²", "note": "[surface] + 2 PMe₃ → [vacancy] + AlF₃(PMe₃)₂. It starts from a rebuilt surface, 0.97 eV below the prepared one in r²SCAN+rVV10, in which the Al atom has moved 5.5 Å and has 3 F and 3 O as neighbours. Its own record lists a doubt.", "r²SCAN+rVV10": 2.12, "HSE06-D3(BJ)": 1.99, "rev-vdW-DF2": 1.82, "RPBE": 1.26, "ωB97M-V": 2.18}, {"member": "fluorinated α-Al₂O₃(0001), with 15.3 F per nm²", "note": "[surface] + 2 PMe₃ → [vacancy] + AlF₃(PMe₃)₂. Its own record lists a doubt.", "r²SCAN+rVV10": 2.53, "HSE06-D3(BJ)": 2.3, "rev-vdW-DF2": 1.94, "RPBE": 0.84, "ωB97M-V": 2.55}], "agreement": {"margin": 0.03, "all methods but RPBE": {"on_each_member's_sign": {"agree": 3, "disagree": 0}, "on_each_pair's_order": {"agree": 3, "disagree": 0}}, "all methods": {"on_each_member's_sign": {"agree": 3, "disagree": 0}, "on_each_pair's_order": {"agree": 2, "disagree": 1}}, "HSE06-D3(BJ) against r²SCAN+rVV10": {"on_each_member's_sign": {"agree": 3, "disagree": 0}, "on_each_pair's_order": {"agree": 3, "disagree": 0}, "mean_difference": -0.147, "mean_absolute_difference_as_percent_of_the_mean_size": 7.8, "mean_absolute_difference_in_changes_between_members_as_percent_of_their_mean_size": 9.7}, "rev-vdW-DF2 against r²SCAN+rVV10": {"on_each_member's_sign": {"agree": 3, "disagree": 0}, "on_each_pair's_order": {"agree": 3, "disagree": 0}, "mean_difference": -0.393, "mean_absolute_difference_as_percent_of_the_mean_size": 20.9, "mean_absolute_difference_in_changes_between_members_as_percent_of_their_mean_size": 19.5}, "ωB97M-V against r²SCAN+rVV10": {"on_each_member's_sign": {"agree": 3, "disagree": 0}, "on_each_pair's_order": {"agree": 3, "disagree": 0}, "mean_difference": 0.0433, "mean_absolute_difference_as_percent_of_the_mean_size": 2.3, "mean_absolute_difference_in_changes_between_members_as_percent_of_their_mean_size": 2.6}, "RPBE against r²SCAN+rVV10": {"on_each_member's_sign": {"agree": 3, "disagree": 0}, "on_each_pair's_order": {"agree": 2, "disagree": 1}, "mean_difference": -1.13, "mean_absolute_difference_as_percent_of_the_mean_size": 60.1, "mean_absolute_difference_in_changes_between_members_as_percent_of_their_mean_size": 55.2}}}]}